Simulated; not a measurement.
{"material": "P-3m1 CaMg₂Bi₂(0001) on C2/c Nb₂O₅(100)", "family": "junctions of semiconductors and insulators", "design": {"substrate": "Nb2O5", "film": "CaMg2Bi2", "fit": 1}, "method": "One abrupt interface between two stoichiometric slabs in vacuum, at 0 K, with the film strained to the substrate. Indices are on the axes of each space group's standard setting. Each crystal was relaxed beforehand in r²SCAN+rVV10 in VASP. The learned potential PET-MAD ranked its faces and endings, and with D3 chose the arrangement, and but for magnetic metals and some other magnets set the film's thinning and inner displacements and each slab's far face, which DFT holds as they are. r²SCAN+rVV10 in our DFT code (PAW, 480 eV, dipole correction) relaxed up to 6 Å on each side of the interface, and the same atoms of each slab alone, for up to three pairs of endings. The values are those of the pair with the highest work of separation less the cost of its two cuts, which is the potential's less what the bare slabs gain in DFT. Band edges are those of the unstrained bulk crystals in HSE06, plus any spin–orbit shift, lined up by the atoms' potentials in each slab's middle, and followed to the interface along any field there. The spin–orbit shifts of CaMg₂Bi₂ are HSE06's own, on that build. They're how far the whole zone's edges move, against the mean potential, when the coupling is turned on. The spin–orbit shifts of Nb₂O₅ are from r²SCAN in VASP.", "check_against_measurements": {"summary": "The valence offsets were compared with published measurements on 103 pairs, whatever face was measured, and the conduction offsets on 40, many of them derived from measured gaps. They were 0.91 and 0.93 eV off (root mean square). Half of the valence offsets were within 0.38 eV, but 19 missed by over 1 eV, and the worst by 3.9 eV. Sorted afterwards, those with a face that is said to be made neutral by a partly filled plane, or with a warning of a field, did no better than predicting no change, and those with a gap of over 6 eV were about 1.2 eV off. The work and the dipole are unchecked. About a fifth of the library was added after this comparison: most of its magnets, ordered alloys and semimetals, every crystal of over 24 atoms, and those with Pr, Nd or a noble gas.", "properties": {"valence offset": {"bar": "missed, with a mean error in a change of 0.92 eV, against a bar of 0.35 and 1.76 for predicting no change", "least_change_taken_as_resolved": "0.95 eV"}, "conduction offset": {"bar": "missed, with a mean error in a change of 0.70 eV, against a bar of 0.35 and 1.42 for predicting no change", "least_change_taken_as_resolved": "0.95 eV"}}}, "known_limit": "Our DFT code often warns that a k-mesh, which is shifted off Γ, lacks the crystal's symmetry. For 107 bulk crystals with that warning, the HSE06 gaps were within 0.1 eV of VASP's. Its effect on the slabs is untested.", "warnings": ["Nothing tests how far the two crystals would react in time, or whether this interface could be grown. Other faces, endings or oxygen contents can give very different values."], "caution": "Some of these results are doubtful; see the notes after them.", "substrate": {"formula": "Nb2O5", "space_group": "C2/c", "lattice_lengths_A": [12.77, 4.868, 5.545], "face": "(100)", "cells_in_the_ending": 1, "outer_planes_before_relaxing": "O₂, Nb₂ at 0.8 Å, O₂ at 1.2 Å, O₂ at 2.5 Å", "on_the_relaxed_bare_face": "each element's outermost atom lies at a depth of 0.0 Å for O and 0.8 Å for Nb", "hse06_gap_eV": 4.1, "r2scan_rvv10_gap_without_spin_orbit_coupling_eV": 3.09, "spin_orbit_coupling_included": true, "bare_ionisation_energy_eV": 8.82, "bare_electron_affinity_eV": 4.72}, "film": {"formula": "CaMg2Bi2", "space_group": "P-3m1", "lattice_lengths_A": [4.734, 4.734, 7.651], "face": "(0001)", "cells_in_the_ending": 1, "outer_planes_before_relaxing": "Mg, Bi at 1.0 Å, Ca at 2.8 Å", "on_the_relaxed_bare_face": "each element's outermost atom lies at a depth of 0.0 Å for Mg, 0.6 Å for Bi and 2.5 Å for Ca", "note": "The lattice lengths are the unstrained crystal's, and the bare levels the strained film's.", "hse06_gap_eV": 0.5, "r2scan_rvv10_gap_without_spin_orbit_coupling_eV": 1.05, "spin_orbit_coupling_included": true, "bare_ionisation_energy_eV": 3.44, "bare_electron_affinity_eV": 2.94}, "fit": "4 cells of CaMg₂Bi₂(0001) on 3 of Nb₂O₅(100), with [11-20] along [010], in 81.0 Å² and 186 atoms; the film is strained by +2.8% and +1.4% in the plane and −1.3% along its normal", "values": {"valence_offset_eV": null, "conduction_offset_eV": null, "work_of_separation_J_per_m2": 0.86, "shortest_distance_across_A": 2.01, "interface_dipole_eV": null, "alignment": null}, "standard_errors": {"valence_offset_eV": null, "conduction_offset_eV": null, "interface_dipole_eV": null}, "definitions": {"valence_offset_eV": "The film's valence edge less the substrate's.", "conduction_offset_eV": "The film's conduction edge less the substrate's.", "work_of_separation_J_per_m2": "The energy to part the interface into two relaxed slabs, with the film still strained.", "shortest_distance_across_A": "The shortest distance between an atom of the substrate and one of the film.", "interface_dipole_eV": "How far joining raises the film's levels against the substrate's, from where a common vacuum level puts them.", "standard_errors": "Rough allowances for tied endings, a field in a slab, charge in r²SCAN's bands or a semimetal's gap on the k-mesh. They aren't statistical, and leave out the method's own error."}, "search": ["the learned potential PET-MAD, with D3's dispersion, relaxed 32 placings, and has a work of separation of 1.01 J/m² for this one", "Nb₂O₅ ends, before relaxing and in one cell of its face, in O₂, Nb₂ at 0.8 Å, O₂ at 1.2 Å, O₂ at 2.5 Å", "CaMg₂Bi₂ ends, before relaxing and in one cell of its face, in Mg, Bi at 1.0 Å, Ca at 2.8 Å"], "other_endings": [], "bonding": "shortest distance across 2.01 Å (Mg–O, the film's atom first); contacts within 1.17 times their covalent radii and 0.7 Å of both atoms' shortest: Mg–O 7.4 per nm² at 2.01–2.25 Å, Bi–Nb 2.5 per nm² at 3.37–3.53 Å", "structure": {"cell_A": [[4.868, 0.0, 0.0], [0.0, 16.634, 0.0], [0.0, 0.0, 53.76]], "symbols": "O O Nb Nb O O O O O O Nb Nb O O O O Nb Nb O O O O O O Nb Nb O O O O Nb Nb O O O O O O Nb Nb O O O O Nb Nb O O O O O O Nb Nb O O O O Nb Nb O O O O O O Nb Nb O O O O Nb Nb O O O O O O Nb Nb O O O O Nb Nb O O O O O O Nb Nb O O O O Nb Nb O O O O O O Nb Nb O O O O Nb Nb O O O O O O Nb Nb O O Mg Bi Ca Bi Mg Mg Bi Ca Bi Mg Mg Bi Ca Bi Mg Mg Bi Ca Bi Mg Mg Bi Ca Bi Mg Mg Bi Ca Bi Mg Mg Bi Ca Bi Mg Mg Bi Ca Bi Mg Mg Bi Ca Bi Mg Mg Bi Ca Bi Mg Mg Bi Ca Bi Mg Mg Bi Ca Bi Mg", "substrate_atoms": 126, "positions_from_the_learned_potential_A": [[0.14, 5.12, 6.99], [4.73, 2.35, 6.99], [1.08, 3.54, 7.79], [3.78, 0.77, 7.79], [2.33, 2.12, 7.77], [2.54, 4.9, 7.77], [4.35, 0.87, 9.58], [0.51, 3.64, 9.58], [2.71, 2.78, 10.92], [2.15, 5.55, 10.92], [3.68, 1.32, 11.32], [1.18, 4.09, 11.32], [4.52, 4.97, 12.12], [0.35, 2.2, 12.12], [2.79, 1.14, 13.21], [2.08, 3.91, 13.21], [3.61, 4.81, 14.03], [1.26, 2.03, 14.03], [4.59, 3.34, 14.41], [0.28, 0.57, 14.41], [1.95, 2.5, 15.75], [2.92, 5.27, 15.75], [0.28, 4.43, 17.09], [4.59, 1.66, 17.09], [1.26, 2.97, 17.47], [3.61, 0.19, 17.47], [2.08, 1.09, 18.29], [2.79, 3.86, 18.29], [0.35, 2.8, 19.43], [4.53, 0.04, 19.41], [1.19, 0.91, 20.21], [3.66, 3.67, 20.16], [2.14, 4.98, 20.62], [2.71, 2.21, 20.62], [4.29, 4.1, 21.99], [0.56, 1.39, 22.06], [2.49, 0.17, 23.64], [2.27, 3.07, 23.96], [3.75, 4.28, 23.74], [1.08, 1.4, 23.84], [4.76, 2.81, 24.64], [0.38, 5.42, 24.5], [0.14, 10.67, 6.99], [4.73, 7.89, 6.99], [1.08, 9.08, 7.79], [3.78, 6.31, 7.79], [2.33, 7.67, 7.77], [2.54, 10.44, 7.77], [4.35, 6.41, 9.58], [0.51, 9.19, 9.58], [2.71, 8.32, 10.92], [2.15, 11.09, 10.92], [3.68, 6.86, 11.32], [1.18, 9.64, 11.32], [4.52, 10.52, 12.12], [0.35, 7.74, 12.12], [2.79, 6.69, 13.21], [2.08, 9.46, 13.21], [3.61, 10.35, 14.03], [1.26, 7.58, 14.03], [4.59, 8.89, 14.41], [0.28, 6.12, 14.41], [1.95, 8.04, 15.75], [2.92, 10.82, 15.75], [0.28, 9.97, 17.09], [4.59, 7.2, 17.09], [1.26, 8.51, 17.47], [3.61, 5.74, 17.47], [2.08, 6.63, 18.29], [2.79, 9.4, 18.29], [0.35, 8.35, 19.41], [4.51, 5.57, 19.42], [1.2, 6.44, 20.14], [3.67, 9.21, 20.16], [2.17, 10.53, 20.62], [2.72, 7.76, 20.61], [4.38, 9.66, 21.99], [0.52, 6.92, 21.95], [2.73, 5.92, 23.67], [2.28, 8.63, 23.69], [3.79, 9.82, 23.7], [1.15, 7.04, 23.66], [4.66, 8.19, 24.61], [0.25, 11.09, 24.61], [0.14, 16.21, 6.99], [4.73, 13.44, 6.99], [1.08, 14.63, 7.79], [3.78, 11.86, 7.79], [2.33, 13.21, 7.77], [2.54, 15.99, 7.77], [4.35, 11.96, 9.58], [0.51, 14.73, 9.58], [2.71, 13.87, 10.92], [2.15, 0.01, 10.92], [3.68, 12.41, 11.32], [1.18, 15.18, 11.32], [4.52, 16.06, 12.12], [0.35, 13.29, 12.12], [2.79, 12.23, 13.21], [2.08, 15.0, 13.21], [3.61, 15.89, 14.03], [1.26, 13.12, 14.03], [4.59, 14.43, 14.41], [0.28, 11.66, 14.41], [1.95, 13.59, 15.75], [2.92, 16.36, 15.75], [0.28, 15.52, 17.09], [4.59, 12.75, 17.09], [1.26, 14.06, 17.47], [3.61, 11.28, 17.47], [2.08, 12.18, 18.29], [2.79, 14.95, 18.29], [0.35, 13.87, 19.39], [4.52, 11.1, 19.4], [1.22, 11.97, 20.11], [3.66, 14.76, 20.1], [2.16, 16.09, 20.61], [2.7, 13.32, 20.6], [4.46, 15.29, 21.84], [0.42, 12.4, 21.86], [2.65, 11.35, 23.63], [2.32, 14.07, 23.42], [3.76, 15.28, 23.52], [1.12, 12.57, 23.53], [4.78, 13.83, 24.33], [4.82, 16.57, 24.63], [1.39, 9.16, 46.77], [3.83, 7.79, 46.25], [3.84, 10.55, 44.3], [1.4, 9.17, 42.47], [3.84, 7.79, 41.51], [1.4, 9.16, 39.52], [3.83, 7.78, 38.56], [3.83, 10.55, 36.74], [1.4, 9.17, 34.92], [3.84, 7.79, 33.96], [1.4, 9.16, 31.97], [3.82, 7.77, 31.05], [3.84, 10.54, 29.26], [1.59, 9.06, 27.61], [4.07, 7.72, 26.48], [3.83, 5.0, 46.77], [1.39, 3.63, 46.25], [1.4, 6.39, 44.3], [3.83, 5.01, 42.47], [1.4, 3.63, 41.51], [3.83, 5.0, 39.52], [1.4, 3.62, 38.56], [1.4, 6.39, 36.74], [3.83, 5.01, 34.92], [1.4, 3.63, 33.96], [3.83, 5.0, 31.97], [1.42, 3.62, 31.05], [1.27, 6.28, 29.13], [3.56, 4.97, 27.36], [1.15, 3.96, 25.79], [1.39, 0.85, 46.77], [3.83, 16.1, 46.25], [3.84, 2.23, 44.3], [1.4, 0.85, 42.47], [3.84, 16.1, 41.51], [1.4, 0.85, 39.52], [3.83, 16.1, 38.56], [3.83, 2.24, 36.74], [1.4, 0.85, 34.92], [3.84, 16.1, 33.96], [1.4, 0.85, 31.97], [3.83, 16.11, 31.02], [4.0, 2.31, 29.13], [1.7, 1.09, 27.39], [4.2, 16.37, 26.57], [3.83, 13.32, 46.77], [1.39, 11.95, 46.25], [1.4, 14.7, 44.3], [3.83, 13.32, 42.47], [1.4, 11.94, 41.51], [3.83, 13.32, 39.52], [1.4, 11.94, 38.56], [1.4, 14.71, 36.74], [3.83, 13.32, 34.92], [1.4, 11.94, 33.96], [3.83, 13.32, 31.97], [1.4, 11.97, 31.03], [1.32, 14.76, 29.08], [3.54, 13.3, 27.42], [0.79, 11.54, 26.52]], "relaxed_positions_A": [[0.14, 5.12, 6.99], [4.73, 2.35, 6.99], [1.08, 3.54, 7.79], [3.78, 0.77, 7.79], [2.33, 2.12, 7.77], [2.54, 4.9, 7.77], [4.35, 0.87, 9.58], [0.51, 3.64, 9.58], [2.71, 2.78, 10.92], [2.15, 5.55, 10.92], [3.68, 1.32, 11.32], [1.18, 4.09, 11.32], [4.52, 4.97, 12.12], [0.35, 2.2, 12.12], [2.79, 1.14, 13.21], [2.08, 3.91, 13.21], [3.61, 4.81, 14.03], [1.26, 2.03, 14.03], [4.59, 3.34, 14.41], [0.28, 0.57, 14.41], [1.95, 2.5, 15.75], [2.92, 5.27, 15.75], [0.28, 4.43, 17.09], [4.59, 1.66, 17.09], [1.26, 2.97, 17.47], [3.61, 0.19, 17.47], [2.08, 1.09, 18.29], [2.79, 3.86, 18.29], [0.35, 2.81, 19.42], [4.53, 0.05, 19.39], [1.16, 0.95, 20.27], [3.68, 3.7, 20.2], [2.14, 5.01, 20.59], [2.71, 2.23, 20.6], [4.28, 4.11, 21.99], [0.58, 1.38, 22.08], [2.51, 0.17, 23.6], [2.27, 3.11, 24.0], [3.73, 4.31, 23.78], [1.11, 1.4, 23.93], [4.76, 2.82, 24.59], [0.41, 5.43, 24.48], [0.14, 10.67, 6.99], [4.73, 7.89, 6.99], [1.08, 9.08, 7.79], [3.78, 6.31, 7.79], [2.33, 7.67, 7.77], [2.54, 10.44, 7.77], [4.35, 6.41, 9.58], [0.51, 9.19, 9.58], [2.71, 8.32, 10.92], [2.15, 11.09, 10.92], [3.68, 6.86, 11.32], [1.18, 9.64, 11.32], [4.52, 10.52, 12.12], [0.35, 7.74, 12.12], [2.79, 6.69, 13.21], [2.08, 9.46, 13.21], [3.61, 10.35, 14.03], [1.26, 7.58, 14.03], [4.59, 8.89, 14.41], [0.28, 6.12, 14.41], [1.95, 8.04, 15.75], [2.92, 10.82, 15.75], [0.28, 9.97, 17.09], [4.59, 7.2, 17.09], [1.26, 8.51, 17.47], [3.61, 5.74, 17.47], [2.08, 6.63, 18.29], [2.79, 9.4, 18.29], [0.35, 8.36, 19.39], [4.51, 5.58, 19.4], [1.19, 6.47, 20.16], [3.69, 9.25, 20.18], [2.18, 10.56, 20.6], [2.71, 7.79, 20.6], [4.4, 9.65, 21.98], [0.52, 6.92, 21.94], [2.74, 5.96, 23.67], [2.28, 8.65, 23.66], [3.78, 9.85, 23.71], [1.15, 7.07, 23.67], [4.66, 8.19, 24.6], [0.26, 11.09, 24.61], [0.14, 16.21, 6.99], [4.73, 13.44, 6.99], [1.08, 14.63, 7.79], [3.78, 11.86, 7.79], [2.33, 13.21, 7.77], [2.54, 15.99, 7.77], [4.35, 11.96, 9.58], [0.51, 14.73, 9.58], [2.71, 13.87, 10.92], [2.15, 0.01, 10.92], [3.68, 12.41, 11.32], [1.18, 15.18, 11.32], [4.52, 16.06, 12.12], [0.35, 13.29, 12.12], [2.79, 12.23, 13.21], [2.08, 15.0, 13.21], [3.61, 15.89, 14.03], [1.26, 13.12, 14.03], [4.59, 14.43, 14.41], [0.28, 11.66, 14.41], [1.95, 13.59, 15.75], [2.92, 16.36, 15.75], [0.28, 15.52, 17.09], [4.59, 12.75, 17.09], [1.26, 14.06, 17.47], [3.61, 11.28, 17.47], [2.08, 12.18, 18.29], [2.79, 14.95, 18.29], [0.35, 13.89, 19.37], [4.52, 11.11, 19.37], [1.2, 12.01, 20.14], [3.67, 14.8, 20.12], [2.18, 16.12, 20.61], [2.7, 13.34, 20.59], [4.48, 15.29, 21.83], [0.42, 12.4, 21.88], [2.67, 11.36, 23.6], [2.36, 14.06, 23.4], [3.76, 15.29, 23.53], [1.13, 12.59, 23.57], [4.83, 13.87, 24.34], [4.82, 16.59, 24.62], [1.38, 9.13, 46.76], [3.82, 7.75, 46.24], [3.82, 10.51, 44.29], [1.39, 9.13, 42.46], [3.82, 7.75, 41.5], [1.39, 9.13, 39.51], [3.82, 7.75, 38.55], [3.82, 10.52, 36.73], [1.39, 9.13, 34.91], [3.82, 7.75, 33.95], [1.39, 9.13, 31.96], [3.81, 7.74, 31.02], [3.82, 10.5, 29.25], [1.58, 9.02, 27.53], [4.03, 7.71, 26.44], [3.82, 4.97, 46.76], [1.38, 3.59, 46.24], [1.39, 6.35, 44.29], [3.82, 4.97, 42.46], [1.39, 3.59, 41.5], [3.82, 4.97, 39.51], [1.39, 3.59, 38.55], [1.39, 6.36, 36.73], [3.82, 4.97, 34.91], [1.39, 3.59, 33.95], [3.82, 4.97, 31.96], [1.42, 3.59, 31.03], [1.28, 6.25, 29.12], [3.54, 4.92, 27.25], [1.15, 3.96, 25.76], [1.38, 0.81, 46.76], [3.82, 16.07, 46.24], [3.82, 2.19, 44.29], [1.39, 0.81, 42.46], [3.82, 16.07, 41.5], [1.39, 0.81, 39.51], [3.82, 16.07, 38.55], [3.82, 2.2, 36.73], [1.39, 0.81, 34.91], [3.82, 16.07, 33.95], [1.39, 0.81, 31.96], [3.81, 16.08, 30.98], [3.99, 2.3, 29.14], [1.72, 1.13, 27.23], [4.18, 16.35, 26.54], [3.82, 13.29, 46.76], [1.38, 11.91, 46.24], [1.39, 14.67, 44.29], [3.82, 13.29, 42.46], [1.39, 11.91, 41.5], [3.82, 13.29, 39.51], [1.39, 11.91, 38.55], [1.39, 14.68, 36.73], [3.82, 13.29, 34.91], [1.39, 11.91, 33.95], [3.82, 13.29, 31.96], [1.38, 11.93, 31.0], [1.29, 14.73, 29.09], [3.41, 13.3, 27.24], [0.82, 11.58, 26.51]], "largest_force_eV_per_A": 0.041}, "notes_on_the_results": {"warnings": ["The slab of Nb₂O₅ carries a field. The values are less sure for that.", "Alone, the slab of Nb₂O₅ has states deep in its gap, as a face that isn't fully reconstructed does. Its bare levels, the dipole and the work may therefore be far from a real surface's, and so may the line-up where the crystals hardly bond.", "The comparison with measurements had no search of the whole zone, and took every spin–orbit shift from r²SCAN, so it doesn't test how the edges of CaMg₂Bi₂ are found here."], "why_null": "Values of valence_offset_eV, conduction_offset_eV, interface_dipole_eV and alignment that aren't known to be sound are left out."}, "run_times": ["structure search with the learned potential PET-MAD and D3 (186 atoms): 551 s on 16 vCPUs (AMD EPYC).", "r²SCAN+rVV10 potentials and edges of a bulk crystal in our DFT code, 2 runs (5 to 14 atoms): 5 to 8 s each on 16 vCPUs (AMD EPYC, Intel Xeon).", "HSE06 band edges of a bulk crystal in our DFT code, 2 runs (5 to 14 atoms): 15 to 19 s each on 16 vCPUs (AMD EPYC, Intel Xeon).", "r²SCAN+rVV10 relaxation of a slab in our DFT code, 3 runs (60 to 186 atoms): 69 to 1,105 s each on 16 vCPUs (AMD EPYC).", "r²SCAN+rVV10 single point of a slab in our DFT code, 3 runs (60 to 186 atoms): 38 to 505 s each on 16 vCPUs (AMD EPYC).", "HSE06 band edges of Nb₂O₅, at listed points and over the zone, in our DFT code (14 atoms): 18 s on 16 vCPUs (AMD EPYC).", "HSE06 band edges of CaMg₂Bi₂, at listed points and over the zone, in our DFT code (5 atoms): 13 s on 16 vCPUs (AMD EPYC).", "HSE06 band edges of CaMg₂Bi₂ over the zone, without and with spin–orbit coupling, each started from r²SCAN, in our DFT code (5 atoms): 109 s on 16 vCPUs (Intel Xeon)."]}